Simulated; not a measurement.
{"film": "amorphous In₂O₃", "defect": "one F in place of an O", "series": "F atoms in place of O in amorphous In₂O₃, from site to site", "method": "Plane-wave PAW DFT in our DFT code, at the one k-point (¼, ¼, ¼) and at the film's own fixed lattice. r²SCAN found the structures, with the middle of a smooth cutoff at 330 eV in the searches and then at 540 eV. HSE06, DD-PBE0 and HISS are single points at those structures, at 510 eV. DD-PBE0 has 1/ε∞ = 0.243 of exact exchange, by the film's calculated ε∞, and HISS is a double range-separated hybrid. An even number of electrons was relaxed without spin, and then tested for a lower magnetic state in r²SCAN, but not in the hybrids. \"HSE06, relaxed\" is no single point, but has each structure converged again in HSE06. At each charge DFT relaxed starting structures about the site. Where a first round of those gave a form of the wanted sort, with an even number of electrons, a learned potential proposed more. The lowest form of that sort was taken, which needn't be the lowest in the cell. Where hops were searched, it then settled, step by step, into any lower minimum that it reaches with its charge kept, either over less than 0.2 eV or, if that minimum is no hop away, by a way no higher than its lowest hop. The film wasn't annealed about it. At +1 it's the ion F⁻ at the chosen O's site, or within 2.5 Å of it. At −1, r²SCAN searched for a form that traps two further electrons on metals, of which one lies within 4.2 Å of that site or of the ion. Where there is none, or the level (+1/−1) lies over the conduction edge, it's a shallow donor as far as this search shows, and any such trap is at most metastable. Its starts had the ion at or beside its site, so that form and level are for an ion that has had no time to diffuse away. Parting into a neutral vacancy and a distant ion is often lower, and is estimated apart, where both were calculated. That adds the vacancy's formation energy to that of the added ion that is its cell's lowest in r²SCAN, with no interaction or barrier. Charge 0 wasn't searched, since all three traps of one electron that we tested gave it to the band in a larger cell. A hop moves the defect by over 1.5 Å, or changes which anions are bonded to each other. It keeps its charge all the way, and in r²SCAN has a barrier back of at least 0.15 eV. Ways on which the charge leaves for a band weren't aimed at, and don't count. A move of under 2.5 Å counts only if the ion both loses a metal and gains one. Changing places with an O was hardly searched. A hop may only cross the void that it's in, and leaving that can take several times as much, so the lowest doesn't show how mobile it is. Its hops were aimed at places between the film's atoms. Most leave its own site vacant, though an O may move in. Those by way of a second vacancy, which may be far lower, weren't searched. A hop's barrier is r²SCAN's highest saddle over the start, with no zero-point energy or correction for images. Where it has several, those within 0.1 eV of that one were tested too, and some lower ones, as where its prefactor is large. Its rate adds the waiting time over any of them that lengthens the wait by a quarter or more in some method. An untested one may still be the slowest. A rate is along that one way, and counts no time in any minimum but the start. A hop's end may fall further. A single hop may be undone, so these aren't the activation energies of diffusion. Climbing-image nudged elastic bands (NEBs) ran towards the likeliest neighbouring minima. A saddle was sought at each hump, and any that converged was relaxed down both sides, until saddles, or NEBs with no hump, joined the two ends, or a few rounds had run. The lowest hops found are given, with each sort of end in turn. Rates are from harmonic transition-state theory with quantum modes and no thermal expansion, times Skodje and Truhlar's tunnelling factor for a parabolic barrier. A prefactor is one saddle's rate divided by exp(−barrier/kT), so it includes the zero-point energy, which the barrier leaves out. Every method's rate has r²SCAN's prefactor, in which any other mode within 15 cm⁻¹ of zero counts as 15. The modes are the whole cell's, at the lower cutoff. Structures and charges are r²SCAN's. A way that was still unjoined after a few rounds of NEBs was dropped, unless those put it under every joined hop, in which case more were run. In, Ga and Zn count as bonded to O, F or N within 2.65, 2.35 and 2.5 Å, and to Cl within 0.35 more. Two anions are bonded within 2.1 Å, or 2.3 with Cl. A metal's count of O leaves out an added O₂. Its bond to O is broken or made if it passes that length by 0.15 Å on both sides.", "film's_making": "The film is modelled by 7 cubic, periodic and stoichiometric cells of 180 atoms, with no surface and no hydrogen of their own. A learned potential cooled each from a melt, at 30 K/ps from 1,900 to 700 K, at no pressure. Most compositions were cooled more slowly, but those like this one then tend to crystallise. 5 more of this film's cells were dropped for beginning to crystallise. r²SCAN relaxed the cells to zero pressure, though a cube keeps a shear stress of about 1 GPa, and aged them: it put a vacancy (neutral, and +2) or a proton at each O, or a hydride beside each metal atom, relaxed, undid that and relaxed again, and kept any form that was over 0.04 eV lower with no O–O or metal–metal bond. A wider search can still find lower ones. A sputtered or ALD film isn't made so, and its structure may differ.", "known_errors": "At 14 sites of seven such defects in two compositions, r²SCAN's search was repeated with about twice the starts and paths. Two, of F and Cl in an O's place, found lower starts and hadn't ended. Of the others' 14 lowest barriers, eight stayed within 0.05 eV, and six fell, by 3 to 23%, so a lower hop is often missed. Converged again in cells four times as large, in r²SCAN at the lower cutoff, 13 barriers moved by 0.06 eV (root mean square; 4% of their mean), and one of them by about 20%. Another, which moves 26 atoms, didn't converge there. At the same structures, 94 r²SCAN barriers, none of them O₂'s, differed in VASP by 0.05 eV (root mean square; 4% of their mean), and the oxide ion's by 9%. Against the RPA at the same structures, 131 barriers of F, Cl, N₂ and the oxide ion differed by 8% in r²SCAN, 4% in HSE06, 5% in DD-PBE0 and 14% in HISS (root mean squares, over their mean of 1.3 eV). These defects' prefactors weren't tested, and nor was the harmonic approximation.", "lab_check": "We know of no measured barrier or rate that is surely this defect's, so these values are unchecked.", "cell": {"atoms": "In72 O108", "side_Å": 13.45, "film's_density_g/cm³": 6.77}, "site": "cell 6, site 78 (In4), an O that was chosen at random, apart from its cell's others", "charges": [{"charge": "+1", "start": {"it_is": "a fluoride ion", "its_anions": [{"atom": "F", "its_metals_(and_how_many_O_each_has)": "In at 2.19 Å (4 O), In at 2.26 Å (4 O), In at 2.44 Å (5 O)", "Bader_charge_e": -0.81}]}, "search": "18 relaxations at neighbouring places, 15 NEBs and 14 saddles, some of which may be the same", "hops": [{"hop": "F moves to another place", "its_move_Å": 2.5, "its_metals": {"kept": "In", "lost": "In2", "gained": "In2"}, "from_its_site_at_the_start_and_the_end_Å": [0.3, 2.6], "an_O_ends_within_1_Å_of_where_it_was": true, "saddles_on_the_way": 1, "film's_change": {"furthest_move": "O by 2.72 Å", "move_over_0.5_Å": "9 O, 1 F and 2 In", "bonds_broken": "8 In–O", "bonds_made": "7 In–O"}, "saddle": {"its_unstable_mode_moves_most": "O", "its_anions": [{"atom": "F", "its_metals_(and_how_many_O_each_has)": "In at 2.15 Å (4 O), In at 2.31 Å (4 O), In at 2.65 Å (6 O)", "Bader_charge_e": -0.8}], "moving_O's_metals": "In at 2.07 Å (4 O), In at 2.11 Å (5 O), In at 2.12 Å (5 O), In at 2.64 Å (6 O)", "atoms_within_3.5_Å_of_the_moving_O_xyz": "O 0.00 0.00 0.00; In -1.26 -1.22 1.09; In 1.90 0.07 0.92; In 0.26 1.67 -1.28; O 2.08 0.50 -1.19; F -2.42 -0.23 -0.64; O 0.65 -2.02 1.52; In 1.14 -1.41 -1.91; O 0.48 2.99 0.24; O -2.34 -0.27 2.57; O -0.19 -0.66 -3.42", "imaginary_wavenumber_cm⁻¹": 102}, "end": {"it_is": "a fluoride ion", "its_anions": [{"atom": "F", "its_metals_(and_how_many_O_each_has)": "In at 2.24 Å (5 O), In at 2.30 Å (5 O), In at 2.33 Å (4 O)", "Bader_charge_e": -0.82}]}, "end_over_the_start_eV": {"r²SCAN": -0.56, "HSE06": -0.65, "DD-PBE0": -0.65, "HISS": -0.79, "HSE06, relaxed": -0.65}, "barrier_eV": {"r²SCAN": 2.26, "HSE06": 2.24, "DD-PBE0": 2.24, "HISS": 2.24}, "barrier's_range_across_methods": {"eV": 0.03, "percent_of_their_mean": 1}, "zero-point_change_eV": 0.02, "rates": {"100 °C": {"prefactor_THz": 1.1, "log10_of_the_rate_per_second": {"r²SCAN": -18.5, "HSE06": -18.1, "DD-PBE0": -18.2, "HISS": -18.3}, "range_in_decades": 0.4}, "250 °C": {"prefactor_THz": 1.3, "log10_of_the_rate_per_second": {"r²SCAN": -9.7, "HSE06": -9.4, "DD-PBE0": -9.5, "HISS": -9.5}, "range_in_decades": 0.3}, "400 °C": {"prefactor_THz": 1.3, "log10_of_the_rate_per_second": {"r²SCAN": -4.8, "HSE06": -4.6, "DD-PBE0": -4.6, "HISS": -4.7}, "range_in_decades": 0.2}}, "notes": ["At the saddle, relaxing in HSE06 led to another structure, with a move of 0.6 Å, so that has no value."]}], "barriers_of_the_other_hops_that_were_found,_in_r²SCAN_at_the_lower_cutoff_eV": [2.37, 2.47, 2.48, 2.62], "notes": ["r²SCAN's search also met a minimum 0.56 eV under the start, with the defect 2.5 Å away and 12 of the atoms moved by over 0.5 Å."]}], "note_on_the_runs": "A run of rough relaxations has up to four, with the time of all and the steps of the longest.", "run_times": ["rough r²SCAN relaxations of a search, in our DFT code, 5 runs (180 atoms): 371 to 1,818 s each on 4 vCPUs (AMD EPYC, Intel Xeon).", "rough r²SCAN bands, with their saddles and descents, in our DFT code, 15 runs (180 atoms): 882 to 8,485 s each on 4 vCPUs (AMD EPYC, AMD EPYC 9755, Intel Xeon).", "r²SCAN saddle search and single point, in our DFT code (180 atoms): 356 s on 8 vCPUs (AMD EPYC 9755).", "single points in HSE06, DD-PBE0, HISS, with the search for lower states, in our DFT code, 2 runs (180 atoms): 39 to 42 s each on one H100.", "HSE06 saddle search and single point, in our DFT code (180 atoms): 84 s on one H100.", "r²SCAN relaxation and single point, in our DFT code (180 atoms): 272 s on 8 vCPUs (AMD EPYC 9755).", "HSE06 relaxation and single point, in our DFT code (180 atoms): 22 s on one H100.", "the whole cell's rough r²SCAN force constants, by finite differences, in our DFT code, 2 runs (180 atoms): 237 to 258 s each on one H100."]}